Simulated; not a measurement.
{"material": "amorphous Ge₃₈Te₆₂", "family": "chalcogenide glasses", "design": {"Ge": 38, "As": 0, "Sb": 0, "Si": 0, "Ga": 0, "chalcogens": {"Te": 100}}, "nominal_atomic_percent": {"Ge": 38, "Te": 62.0}, "method": "One small cell of this glass, which a learned potential quenched from the melt. r²SCAN-D3 in the DFT code relaxed the atoms without spin, in a cell whose volume the potential had set, and HSE06 was run on the result. A gap lies between a cell's highest filled and lowest empty levels at Γ. The gap without tail states leaves about four orbitals per hundred atoms out of each band. The formation energy is from the elements' crystals, with no correction. The quench is many orders of magnitude faster than any real melt's, and the glass has no hydrogen or pores, so a deposited film may be denser or lighter. This composition may crystallise or unmix when it is really melted. In tests r²SCAN-D3 lowered the potential's resting cells by 20 to 75 meV/atom, so the potential's structures are approximate.", "check_against_measurements": "None of these values has been checked against measurements.", "atoms_in_the_cell": {"Ge": 30, "Te": 49}, "shows_crystalline_order": false, "formation_energy_ev_per_atom": 0.05, "r2scan_gap_ev": 0.303, "r2scan_gap_without_tail_states_ev": 0.885, "hse06_gap_ev": 0.502, "hse06_gap_without_tail_states_ev": 1.206, "relaxation": {"converged": true, "steps": 14, "energy_change_ev": -1.765, "largest_force_left_ev_per_angstrom": 0.037}, "structure_from_the_learned_potential": {"cubic_cell_side_angstrom": 13.744, "positions_angstrom": {"Ge": [[3.189, 0.852, 10.112], [6.337, 9.787, 13.414], [0.42, 3.633, 1.314], [10.507, 8.556, 12.895], [3.891, 9.548, 0.806], [11.961, 6.839, 11.214], [0.955, 7.554, 2.236], [11.219, 4.7, 12.672], [13.142, 7.819, 7.184], [2.435, 0.802, 4.944], [5.76, 3.08, 12.759], [10.373, 12.832, 5.312], [2.069, 8.782, 9.396], [7.524, 10.743, 10.001], [13.434, 6.264, 9.183], [7.413, 5.812, 1.484], [9.958, 3.146, 0.663], [5.609, 1.212, 2.293], [11.279, 1.232, 1.63], [9.328, 12.152, 13.119], [0.799, 9.551, 13.03], [5.675, 12.363, 4.588], [3.293, 2.98, 5.913], [11.597, 10.699, 5.071], [12.956, 0.941, 11.616], [10.452, 4.369, 8.579], [13.736, 0.341, 4.716], [4.579, 7.043, 4.189], [6.947, 4.494, 6.942], [5.741, 3.375, 8.842]], "Te": [[9.036, 4.293, 2.837], [7.354, 10.575, 5.462], [4.78, 7.723, 6.79], [8.765, 9.903, 0.91], [12.987, 3.83, 8.301], [7.428, 7.026, 7.225], [10.472, 8.589, 4.019], [10.079, 6.876, 9.335], [6.433, 1.089, 4.917], [2.352, 11.518, 13.647], [9.514, 3.118, 10.714], [10.105, 10.544, 11.013], [2.995, 9.247, 3.356], [12.415, 6.795, 4.86], [2.241, 5.189, 2.972], [12.402, 5.664, 1.258], [5.963, 4.904, 10.889], [3.074, 3.095, 8.594], [4.955, 13.253, 8.673], [13.6, 9.627, 10.593], [12.689, 2.486, 3.464], [13.556, 11.687, 3.626], [1.748, 8.9, 6.777], [5.103, 4.673, 0.979], [2.862, 1.212, 2.428], [6.285, 8.432, 11.044], [6.848, 7.88, 3.004], [8.507, 12.455, 7.101], [12.878, 13.47, 0.186], [3.764, 1.351, 12.619], [4.116, 10.122, 10.219], [8.594, 6.363, 12.928], [5.657, 12.252, 2.01], [11.9, 10.091, 7.581], [2.35, 7.461, 13.541], [6.687, 12.172, 12.217], [0.844, 13.46, 9.94], [6.962, 1.174, 9.556], [3.327, 12.197, 5.71], [9.512, 13.52, 2.913], [10.624, 0.573, 10.454], [1.305, 4.695, 5.532], [7.856, 1.706, 13.63], [12.091, 0.513, 6.688], [9.237, 3.356, 6.503], [12.473, 9.507, 0.854], [2.201, 6.274, 9.963], [5.454, 4.245, 4.776], [13.674, 3.432, 12.055]]}}, "structure_relaxed_by_dft": {"cubic_cell_side_angstrom": 13.744, "positions_angstrom": {"Ge": [[3.202, 0.83, 9.993], [6.268, 9.748, 0.323], [0.616, 3.581, 1.165], [10.385, 8.876, 12.515], [3.752, 9.668, 1.041], [11.642, 6.889, 11.079], [0.908, 7.633, 2.429], [11.361, 4.804, 12.66], [13.333, 7.987, 7.275], [2.463, 0.57, 4.693], [5.87, 3.248, 12.475], [10.394, 12.815, 5.181], [2.271, 8.585, 9.665], [7.043, 10.564, 10.47], [13.34, 6.295, 9.257], [7.291, 5.746, 1.488], [9.864, 3.267, 0.437], [5.962, 0.789, 2.818], [11.175, 1.381, 1.496], [9.028, 12.31, 13.132], [0.788, 9.722, 13.079], [5.406, 12.01, 5.414], [3.346, 2.699, 5.631], [11.779, 10.814, 4.877], [12.862, 1.112, 11.48], [10.379, 4.449, 8.32], [0.007, 0.379, 4.388], [4.462, 7.021, 4.179], [7.004, 4.245, 6.509], [5.946, 3.222, 8.546]], "Te": [[9.053, 4.305, 2.747], [7.099, 10.486, 6.817], [5.136, 7.622, 6.79], [8.899, 10.011, 0.962], [12.919, 3.989, 8.043], [7.74, 6.685, 6.287], [10.549, 8.62, 4.236], [9.871, 6.938, 9.086], [6.056, 0.782, 5.557], [2.251, 11.692, 0.248], [9.514, 3.222, 10.474], [9.878, 11.012, 10.813], [3.025, 9.311, 3.538], [12.561, 6.895, 4.991], [2.221, 5.222, 2.862], [12.634, 5.666, 1.14], [6.12, 4.931, 10.469], [3.318, 2.97, 8.333], [5.04, 13.001, 8.983], [0.046, 9.754, 10.588], [12.763, 2.583, 3.227], [13.505, 11.814, 3.161], [2.16, 8.772, 7.038], [5.013, 4.604, 0.786], [3.218, 1.113, 2.322], [6.356, 8.099, 11.945], [6.667, 7.91, 2.802], [8.804, 12.618, 7.226], [12.608, 13.504, 13.71], [3.59, 1.91, 12.339], [4.042, 9.933, 10.886], [8.543, 6.433, 13.075], [5.89, 11.763, 2.876], [12.48, 10.48, 7.362], [2.331, 7.634, 13.677], [6.282, 12.126, 12.657], [0.753, 13.724, 9.75], [6.946, 1.061, 9.732], [2.815, 12.108, 6.067], [9.422, 0.029, 2.918], [10.668, 0.786, 10.04], [1.371, 4.567, 5.427], [7.905, 1.718, 13.277], [12.235, 0.417, 6.508], [9.349, 3.132, 6.296], [12.26, 9.581, 0.596], [2.069, 6.048, 10.097], [5.436, 3.898, 4.415], [13.592, 3.537, 11.848]]}}, "run_times": ["a learned potential's quench at 0.5 K/ps in LAMMPS, 4 melts to a run, 4 runs (400 atoms): 4,175 to 5,185 s each on 4 vCPUs (AMD EPYC, Intel Xeon).", "a learned potential's quench of 6 small cells in LAMMPS (79 atoms): 193 s on 4 vCPUs (AMD EPYC).", "r²SCAN-D3 relaxation, 6 runs (79 atoms): 114 to 786 s each on 16 vCPUs (AMD EPYC, Intel Xeon).", "r²SCAN-D3 single point, 6 runs (79 atoms): 8 to 24 s each on 16 vCPUs (AMD EPYC, Intel Xeon).", "HSE06 single point, 6 runs (79 atoms): 24 to 66 s each on 16 vCPUs (AMD EPYC, Intel Xeon)."]}